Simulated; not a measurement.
{"subject": "Segregation of Bi to the Σ5 (001) twist boundary of Cu (fcc)", "series": ["Guests at the Σ5 (001) twist boundary of Cu (fcc), in which the guest changes", "Bi at the grain boundaries of Cu (fcc), in which the boundary changes", "Bi at the Σ5 (001) twist boundary of fcc metals, in which the host changes"], "method": "Plane-wave PAW r²SCAN, at a cutoff of 450 eV, with no spin–orbit coupling, zero-point energy or entropy. The periodic cell has 150 sites and one guest for every 0.64 nm² of the boundary, 8.0 Å from its images. Its size is fixed, and its second boundary, whose atoms are held, is 14.6 Å away. The learned potential PET-MAD proposed forms at the boundary from 35 starts. r²SCAN relaxed 6 of those forms, mostly the likeliest to be lowest. The perfect crystal, in a cell of 108 sites, was searched likewise. The starts had the guest both on sites and in holes, and an atom that it replaces goes to the perfect crystal. The boundary has more symmetry than the whole cell, so some of the forms that were relaxed may be near copies. Only the lowest of any that match is listed. A guest beside a vacancy wasn't tried, and a large one may lie lower there. Relaxations ran to 0.015 eV/Å, looser than the program's default, on 6 k-points with a Gaussian smearing of 0.25 eV. Each energy is a single point on 33 k-points, at a smearing of 0.15 eV, with a search for lower electronic states, extrapolated to no smearing. In those the program solves a few k-points and interpolates to the rest, which isn't its default, and the search's trials take a coarser mesh. The other cells' meshes are about as dense. The other methods are such single points on r²SCAN's lowest structures, scaled to their own volume of Cu: PBEsol (360 eV, lengths × 0.9964) and RPBE (360 eV, lengths × 1.0269). Neighbours are an element's atoms up to 1.25 times as far as its nearest. A segregation energy is a form's energy less that of the guest's lowest form in the perfect crystal, so a negative one means that the boundary binds it. Whether the guest would dissolve or precipitate isn't tested.", "known_errors": "In our tests on 14 cases in metals, twice the area moved the lowest segregation energy by 0.04 eV on average (6% of the mean size, and at most 0.20 eV), and the change in the work of separation by 0.05 eV on average (5% of the mean size, and at most 0.39 eV). Harder searches on other potentials found a form over 0.05 eV lower, in the bulk or at the boundary, in none of 40 random cases, and on the faces in 1 of 40.", "lab_check": "This sort missed its lab check, of segregation energies in metals. Differences between guests' enthalpies in one metal were off by 0.43 eV, or 139% of their measured size. The median of three of our higher-energy boundaries stood for a polycrystal. Ours is the lowest site's energy at 0 K, while a measurement is made hot, and averages over many sites.", "clean_boundary": {"method": "r²SCAN", "crystal": "fcc", "sigma": 5, "disorientation_deg": 36.87, "energy_J_m2": 0.824, "excess_volume_A": 0.3, "work_of_separation_J_m2": 2.66, "roomiest_hole_radius_A": 1.87, "roomiest_hole_radius_in_the_bulk_A": 1.79, "repeat_in_coincidence_cells": 1, "found_by": "A search of 11,328 trials on interatomic potentials, ranked by the learned PET-MAD, varied the grains' slide, the boundary's number of atoms and its repeat, at the crystal's composition. r²SCAN relaxed the lowest candidates, and this is the lowest of those that ended soundly, or the simplest that ties with it. Another form lies within 3% of its energy."}, "in_the_perfect_crystal": [{"form": "in place of Cu", "r²SCAN": {"site_without_the_guest": {"neighbours": "12 Cu at a mean 2.53 Å", "Voronoi_volume_A3": 11.4}, "guest_to_neighbours_A": {"Cu": [2.67, 2.67, 2.67, 2.67, 2.67, 2.67, 2.67, 2.67, 2.67, 2.67, 2.67, 2.67]}, "guest_Voronoi_volume_A3": 13.4, "largest_move_of_the_host_A": 0.14, "guest_Bader_charge_e": 0.14}}], "at_the_boundary": [{"form": "in place of Cu, 0.9 Å from the plane (the roomiest site)", "r²SCAN": {"site_without_the_guest": {"neighbours": "12 Cu at a mean 2.62 Å", "Voronoi_volume_A3": 13.0}, "guest_to_neighbours_A": {"Cu": [2.73, 2.74, 2.74, 2.74, 2.76, 2.76, 2.76, 2.76, 2.77, 2.77, 2.77, 2.77]}, "guest_Voronoi_volume_A3": 15.1, "largest_move_of_the_host_A": 0.17, "guest_Bader_charge_e": 0.16, "segregation_energy_eV": -1.09}}, {"form": "in place of Cu, 2.9 Å from the plane (the tightest site)", "r²SCAN": {"site_without_the_guest": {"neighbours": "12 Cu at a mean 2.52 Å", "Voronoi_volume_A3": 11.3}, "guest_to_neighbours_A": {"Cu": [2.74, 2.74, 2.74, 2.74, 2.75, 2.75, 2.75, 2.75, 2.76, 2.76, 2.76, 2.76]}, "guest_Voronoi_volume_A3": 15.0, "largest_move_of_the_host_A": 1.2, "guest_Bader_charge_e": 0.17, "segregation_energy_eV": -1.05}}, {"form": "in place of Cu, 1.1 Å from the plane", "r²SCAN": {"site_without_the_guest": {"neighbours": "10 Cu at a mean 2.50 Å", "Voronoi_volume_A3": 12.2}, "guest_to_neighbours_A": {"Cu": [2.52, 2.65, 2.68, 2.71, 2.73, 2.75, 2.75, 2.75, 2.81, 2.89, 3.04]}, "guest_Voronoi_volume_A3": 15.3, "largest_move_of_the_host_A": 0.45, "guest_Bader_charge_e": 0.17, "segregation_energy_eV": -0.93}}], "lowest_form": {"segregation_energy_eV": {"r²SCAN": -1.09, "PBEsol": -1.1, "RPBE": -0.93}, "agreement": "The methods agree on the sign. In r²SCAN, PBEsol and RPBE the boundary binds the guest. They span 0.17 eV, or 15% of the largest."}, "cohesion": {"method": "The cell is parted at the weakest cut that was found for the clean boundary (others may be as weak) by 13 Å of vacuum, with a dipole correction, and relaxed. The change in the work of separation is the guest's energy on the faces less that in its lowest form at the boundary (Rice and Wang's measure), so a positive one strengthens it and a negative one embrittles it. This is ideal brittle parting, with no plasticity, and it matters only as far as the guest gathers there. r²SCAN relaxed 2 of the potential's forms on the faces.", "lab_check": "This sort passed its lab check, of the sign of a guest's effect on cohesion in metals. Most of those measurements are loose, and the size of the change is unchecked.", "with_the_guest_in_its_lowest_form_on_or_just_under_either_face": {"form": "in place of Cu, 0.8 Å beyond the outermost plane of a face", "r²SCAN": {"site_without_the_guest": {"neighbours": "8 Cu at a mean 2.51 Å"}, "guest_off_that_site_A": 0.79, "guest_to_neighbours_A": {"Cu": [2.72, 2.73, 2.73, 2.73, 3.06, 3.06, 3.06, 3.06]}, "largest_move_of_the_host_A": 0.1, "guest_Bader_charge_e": 0.09, "change_in_work_function_eV": -0.13, "segregation_energy_eV": -2.92}, "change_in_work_of_separation_eV_per_guest": {"r²SCAN": -1.83, "PBEsol": -1.69, "RPBE": -1.41}, "at_this_coverage": {"r²SCAN": {"J_m2": -0.46, "percent_of_the_clean_work": -17.2}}, "agreement": "The methods agree on the sign. In r²SCAN, PBEsol and RPBE it lowers the work of separation of the boundary. They span 0.42 eV, or 23% of the largest."}, "with_the_guest_left_where_that_cut_finds_it": "the same form"}, "structure": {"about": "The lowest form at the boundary, relaxed in r²SCAN, in Å, from the guest outwards. The boundary is normal to z.", "cell": [[5.654, 5.654, 0.0], [-5.654, 5.654, 0.0], [-2.822, -0.526, 27.417]], "atoms": "Bi 0.00 0.00 0.00; Cu 0.54 1.74 -2.03; Cu -1.76 0.52 -2.03; Cu 1.75 -0.55 -2.03; Cu -0.54 -1.77 -2.03; Cu -1.25 -2.45 0.21; Cu -2.46 1.25 0.21; Cu 2.46 -1.24 0.20; Cu 1.25 2.46 0.20; Cu 0.55 -1.74 2.08; Cu 1.74 0.55 2.08; Cu -1.74 -0.55 2.09; Cu -0.55 1.74 2.09; Cu 1.08 -3.31 0.24; Cu -1.08 3.31 0.25; Cu -3.31 -1.07 0.25; Cu 3.31 1.08 0.25; Cu 0.00 -0.01 -3.76; Cu 0.00 0.00 3.84; Cu 2.83 2.82 -1.76; Cu 2.82 -2.84 -1.76; Cu -0.53 3.98 -1.95; Cu 3.99 0.51 -1.95; Cu -4.00 -0.55 -1.95; Cu 0.52 -4.01 -1.95; Cu -2.83 -2.82 2.08; Cu -2.83 2.83 2.08; Cu -1.17 2.27 -3.72; Cu 2.28 1.15 -3.72; Cu -0.58 -4.00 2.02; Cu 4.00 -0.58 2.01; Cu -4.00 0.59 2.01; Cu 0.58 4.00 2.02; Cu -2.29 -1.18 -3.72; Cu 1.16 -2.30 -3.72; Cu -1.14 -2.27 3.84; Cu 2.27 -1.14 3.84; Cu -2.27 1.14 3.84; Cu 1.14 2.27 3.84; Cu 1.14 3.39 -3.73; Cu -3.41 1.13 -3.73; Cu 3.40 -1.16 -3.73; Cu -1.15 -3.42 -3.73; Cu 1.11 -3.40 3.84; Cu 3.41 1.12 3.84; Cu -3.41 -1.11 3.84; Cu -1.11 3.41 3.84; Cu 0.00 5.65 0.02; Cu 0.56 1.69 -5.50; Cu -1.71 0.55 -5.50; Cu 1.70 -0.58 -5.50; Cu -0.57 -1.72 -5.50; Cu -1.70 -0.56 5.61; Cu 1.70 0.56 5.61; Cu -0.56 1.70 5.61; Cu 0.56 -1.70 5.62; Cu 5.65 -0.01 -3.77; Cu -0.57 3.94 -5.52; Cu 3.95 0.55 -5.52; Cu 2.82 2.81 -5.52; Cu -3.96 -0.58 -5.52; Cu 0.57 -3.97 -5.52; Cu 2.82 -2.84 -5.52; Cu -5.65 0.00 3.84; Cu -2.83 -2.82 5.61; Cu -2.83 2.83 5.61; Cu -0.57 -3.96 5.62; Cu -3.96 0.57 5.62; Cu 3.96 -0.57 5.62; Cu 0.57 3.96 5.63; Cu 0.00 -0.01 -7.27; Cu 0.00 0.01 7.38; Cu -1.13 2.24 -7.29; Cu 2.25 1.11 -7.29; Cu -2.26 -1.15 -7.29; Cu 1.13 -2.27 -7.29; Cu -2.26 1.13 7.38; Cu 1.13 2.25 7.39; Cu -1.14 -2.26 7.39; Cu 2.27 -1.13 7.39; Cu 1.13 3.37 -7.29; Cu 3.39 -1.15 -7.29; Cu -3.39 1.11 -7.29; Cu -1.13 -3.41 -7.29; Cu 3.39 1.13 7.38; Cu -3.38 -1.13 7.39; Cu -1.14 3.39 7.39; Cu 1.13 -3.40 7.39; Cu 5.65 -0.02 -7.29; Cu -1.69 0.55 -9.07; Cu 1.69 -0.58 -9.06; Cu -0.57 -1.71 -9.07; Cu 0.56 1.68 -9.08; Cu 0.57 -1.69 9.11; Cu -5.65 0.01 7.39; Cu -0.59 1.69 9.17; Cu -1.70 -0.54 9.18; Cu 1.72 0.58 9.18; Cu -0.57 3.94 -9.07; Cu 2.82 2.81 -9.07; Cu 3.96 0.55 -9.06; Cu -3.96 -0.58 -9.07; Cu 2.82 -2.84 -9.07; Cu 0.56 -3.97 -9.08; Cu 0.57 3.96 9.11; Cu -3.93 0.58 9.18; Cu -2.82 2.80 9.18; Cu 3.95 -0.54 9.17; Cu -0.59 -3.96 9.17; Cu -2.82 -2.85 9.18; Cu 0.00 -0.03 -10.85; Cu 0.07 -0.02 10.89; Cu -2.26 -1.15 -10.84; Cu -1.14 2.24 -10.85; Cu 2.27 1.11 -10.85; Cu 1.13 -2.27 -10.85; Cu -1.11 -2.19 10.89; Cu 1.06 2.28 10.90; Cu 2.24 -1.20 10.90; Cu -2.26 1.14 11.12; Cu 3.39 -1.15 -10.84; Cu -3.38 1.11 -10.85; Cu 1.13 3.38 -10.85; Cu 1.06 -3.37 10.90; Cu -3.41 -1.20 10.90; Cu -1.11 3.46 10.89; Cu 4.51 2.24 -10.85; Cu -2.26 -4.52 11.12; Cu 5.65 -0.03 -10.85; Cu -5.59 -0.02 10.89; Cu 0.57 1.68 -12.58; Cu -1.71 0.52 -12.64; Cu -0.59 -1.71 -12.64; Cu 1.72 -0.59 -12.64; Cu 0.57 -1.68 12.83; Cu -0.58 0.65 13.05; Cu 0.57 -3.98 -12.57; Cu 3.95 0.52 -12.64; Cu -0.59 3.95 -12.64; Cu 2.84 -2.82 -12.64; Cu 2.84 2.83 -12.64; Cu 1.72 1.65 13.06; Cu -2.76 -0.53 13.05; Cu 2.90 -0.53 13.05; Cu -1.76 2.82 13.05; Cu -1.76 -2.83 13.05; Cu 1.72 5.06 -12.64; Cu -3.93 1.65 13.06; Cu -5.09 -1.68 12.83; Cu -0.58 -5.00 13.05"}, "run_times": ["relaxations with the learned potential PET-MAD, which propose the guest's sites, 3 runs (108 to 150 atoms): 131 to 474 s each on 16 vCPUs (AMD EPYC).", "r²SCAN relaxation, 4 runs (108 to 109 atoms): 86 to 332 s each on 8 vCPUs (AMD EPYC).", "r²SCAN single point, with a search for lower electronic states, in the DFT code, 10 runs (108 to 150 atoms): 354 to 1,585 s each on 16 vCPUs (AMD EPYC, Intel Xeon).", "PBEsol stresses of the perfect crystal, for its lattice, in the DFT code (1 atoms): 4 s on 16 vCPUs (AMD EPYC).", "PBEsol single point, with a search for lower electronic states, in the DFT code, 2 runs (108 atoms): 314 to 319 s each on 8 vCPUs (AMD EPYC).", "RPBE stresses of the perfect crystal, for its lattice, in the DFT code (1 atoms): 5 s on 16 vCPUs (AMD EPYC).", "RPBE single point, with a search for lower electronic states, in the DFT code, 2 runs (108 atoms): 337 to 466 s each on 8 vCPUs (AMD EPYC).", "r²SCAN relaxation (150 atoms): 11 s on one H200.", "r²SCAN relaxation, 12 runs (150 to 151 atoms): 130 to 492 s each on 16 vCPUs (AMD EPYC, Intel Xeon, Intel Xeon 6975P-C).", "PBEsol single point, with a search for lower electronic states, in the DFT code, 2 runs (150 atoms): 820 to 851 s each on 16 vCPUs (AMD EPYC, Intel Xeon).", "RPBE single point, with a search for lower electronic states, in the DFT code, 2 runs (150 atoms): 560 to 862 s each on 16 vCPUs (AMD EPYC).", "r²SCAN relaxation (150 atoms): 18 s on one H100.", "r²SCAN single point, with a search for lower electronic states, in the DFT code (150 atoms): 69 s on one H100.", "PBEsol single point, with a search for lower electronic states, in the DFT code (150 atoms): 36 s on one H100.", "PBEsol single point, with a search for lower electronic states, in the DFT code (150 atoms): 29 s on one H200.", "RPBE single point, with a search for lower electronic states, in the DFT code (150 atoms): 39 s on one H100.", "RPBE single point, with a search for lower electronic states, in the DFT code (150 atoms): 31 s on one H200."]}